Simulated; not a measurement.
{"material": "C2/m Ni₃Sn₄(100) on P6₃mc BeO(10-10)", "family": "metals on semiconductors and insulators", "design": {"substrate": "BeO", "film": "Ni3Sn4", "fit": 1}, "method": "One abrupt interface between two stoichiometric slabs in vacuum, at 0 K, with the film strained to the substrate. Indices are on the axes of each space group's standard setting. Each crystal was relaxed beforehand in r²SCAN+rVV10 in VASP. The learned potential PET-MAD ranked its faces and endings, and with D3 chose the arrangement, and but for magnetic metals and some other magnets set the film's thinning and inner displacements and each slab's far face, which DFT holds as they are. r²SCAN+rVV10 in our DFT code (PAW, 480 eV, dipole correction) relaxed up to 6 Å on each side of the interface, and the same atoms of each slab alone, for up to three pairs of endings. The values are those of the pair with the highest work of separation less the cost of its two cuts, which is the potential's less what the bare slabs gain in DFT. Band edges are those of the unstrained bulk crystals in HSE06, plus any spin–orbit shift from r²SCAN in VASP, lined up by the atoms' potentials in each slab's middle, and followed to the interface along any field there.", "check_against_measurements": {"summary": "The barriers were compared with published measurements on 249 pairs, whatever face was measured and with a pair's two barriers related by its measured gap, and were 0.45 eV off for electrons and 0.53 for holes (root mean square), with the largest misses on wide gaps. Their differences between two substrates under one metal beat predicting none, though for electrons only narrowly without the gaps of over 5 eV, but those between two metals on one substrate didn't: they were 0.44 eV off against 0.38, though 70% of those measured at 0.2 eV or more had the right sign. The works were compared with those of 62 pairs, mostly from liquid drops on ceramics or glass and then raised by 28% (the median by which the solid metals' calculated surface energies exceed their liquids' measured surface tensions), and were 0.76 J/m² too high on average, most of all on nitrides, SiC and diamond, and their differences were worse than predicting none (1.04 against 0.54 J/m²). The dipole is unchecked. Where two metals' barriers were calculated to differ by 0.65 eV or more, the measured difference was typically a third of that, so a ranking of metals is the calculation's, and may not hold in real contacts. The 25 electron barriers that were calculated at 0.6 eV or less, with 1.5 eV or more for holes, were 0.5 eV too low on average. About a fifth of the library was added after this comparison: most of its magnets, ordered alloys and semimetals, every crystal of over 24 atoms, and those with Pr, Nd or a noble gas. Eleven electron barriers with those metals, seven of them Cr's, were then 0.77 eV off, or 0.43 without Cr on BN, which was 2.2 eV too low. Three more were stopped unfinished.", "properties": {"electron barrier": {"bar": "missed, with an error in a change of substrate of 0.63 eV, against a bar of 0.40 and 1.31 for predicting no change", "least_change_taken_as_resolved": "0.65 eV"}, "hole barrier": {"bar": "missed, with an error in a change of substrate of 0.80 eV, against a bar of 0.40 and 1.71 for predicting no change", "least_change_taken_as_resolved": "0.8 eV"}}, "failed": {"a barrier's change between two metals on one substrate": "an error of 0.44 eV, against a bar of 0.40 and 0.38 for predicting no change", "work of separation": "an error in a change of 1.04 J/m², against a bar of 0.45 and 0.54 for predicting no change"}}, "known_limit": "Against measurements of liquid metals on crystals with a gap, this method's works of separation did worse than predicting no change. They are those of ideal, clean faces, and can be many times the measured ones, above all on diamond, SiC and nitrides.", "warnings": ["Nothing tests how far the two crystals would react in time, or whether this interface could be grown. Other faces, endings or oxygen contents can give very different values."], "caution": "Some of these results are doubtful; see the notes after them.", "substrate": {"formula": "BeO", "space_group": "P6_3mc", "lattice_lengths_A": [2.689, 2.689, 4.366], "face": "(10-10)", "cells_in_the_ending": 1, "outer_planes_before_relaxing": "BeO, BeO at 0.8 Å, BeO at 2.3 Å", "on_the_relaxed_bare_face": "each element's outermost atom lies at a depth of 0.0 Å for O and 0.2 Å for Be", "hse06_gap_eV": 9.59, "r2scan_rvv10_gap_without_spin_orbit_coupling_eV": 8.51, "spin_orbit_coupling_included": false, "bare_ionisation_energy_eV": 8.48, "bare_electron_affinity_eV": -1.11}, "film": {"formula": "Ni3Sn4", "space_group": "C2/m", "lattice_lengths_A": [12.135, 4.041, 5.201], "face": "(100)", "cells_in_the_ending": 1, "outer_planes_before_relaxing": "Ni, Sn at 0.8 Å, Sn at 2.0 Å, Ni at 2.5 Å", "on_the_relaxed_bare_face": "each element's outermost atom lies at a depth of 0.0 Å for Sn and 0.7 Å for Ni", "note": "The lattice lengths are the unstrained crystal's, and the bare levels the strained film's.", "bare_work_function_eV": 4.45}, "fit": "4 cells of Ni₃Sn₄(100) on 7 of BeO(10-10), with [001] along [1-21-3], in 82.2 Å² and 252 atoms; the film is strained by +0.1% and −2.3% in the plane and +1.1% along its normal", "values": {"electron_barrier_eV": 4.84, "hole_barrier_eV": 4.75, "work_of_separation_J_per_m2": 0.66, "shortest_distance_across_A": 1.93, "interface_dipole_eV": 0.72}, "standard_errors": {}, "definitions": {"electron_barrier_eV": "The substrate's conduction edge less the Fermi level.", "hole_barrier_eV": "The Fermi level less the substrate's valence edge.", "work_of_separation_J_per_m2": "The energy to part the interface into two relaxed slabs, with the film still strained.", "shortest_distance_across_A": "The shortest distance between an atom of the substrate and one of the film.", "interface_dipole_eV": "How far joining raises the film's levels against the substrate's, from where a common vacuum level puts them."}, "search": ["the learned potential PET-MAD, with D3's dispersion, relaxed 48 placings of 3 pairs of endings, and has a work of separation of 0.91 J/m² for this one", "BeO ends, before relaxing and in one cell of its face, in BeO, BeO at 0.8 Å, BeO at 2.3 Å", "Ni₃Sn₄ ends, before relaxing and in one cell of its face, in Ni, Sn at 0.8 Å, Sn at 2.0 Å, Ni at 2.5 Å"], "other_endings": ["in the same DFT with Ni₃Sn₄ ending in Sn, Ni at 0.5 Å, Ni at 1.3 Å, Sn at 1.8 Å, which ranks 0.07 J/m² behind: electron barrier 5.17 eV, hole barrier 4.42 eV, dipole +0.34 eV and work of separation 0.50 J/m², with a bare work function of 4.40 eV for Ni₃Sn₄ and Sn–O nearest across (its joined cell's furthest atom, of Be, moved 0.26 Å)", "in the same DFT with Ni₃Sn₄ ending in Sn, Ni at 0.8 Å, Sn at 1.7 Å, Sn at 2.9 Å, which ranks 0.16 J/m² behind: electron barrier 5.02 eV, hole barrier 4.58 eV, dipole +0.54 eV and work of separation 0.42 J/m², with a bare work function of 4.45 eV for Ni₃Sn₄ and Sn–O nearest across (its joined cell's furthest atom, of Be, moved 0.27 Å)"], "bonding": "shortest distance across 1.93 Å (Ni–O, the film's atom first); contacts within 1.17 times their covalent radii and 0.7 Å of both atoms' shortest: Ni–O 4.9 per nm² at 1.93–2.05 Å, Ni–Be 3.7 per nm² at 2.29–2.50 Å", "structure": {"cell_A": [[2.689, 4.366, 0.0], [-13.443, 8.732, 0.0], [0.0, 0.0, 40.32]], "symbols": "Be O Be O Be O Be O Be O Be O Be O Be O Be O Be O Be O Be O Be O Be O Be O Be O Be O Be O Be O Be O Be O Be O Be O Be O Be O Be O Be O Be O Be O Be O Be O Be O Be O Be O Be O Be O Be O Be O Be O Be O Be O Be O Be O Be O Be O Be O Be O Be O Be O Be O Be O Be O Be O Be O Be O Be O Be O Be O Be O Be O Be O Be O Be O Be O Be O Be O Be O Be O Be O Be O Be O Be O Be O Be O Be O Be O Be O Be O Be O Be O Be O Be O Be O Be O Be O Be O Be O Be O Be O Be O Be O Be O Be O Be O Be O Be O Be O Be O Sn Sn Ni Ni Sn Sn Ni Sn Sn Ni Ni Sn Sn Ni Sn Sn Ni Ni Sn Sn Ni Sn Sn Ni Ni Sn Sn Ni Sn Sn Ni Ni Sn Sn Ni Sn Sn Ni Ni Sn Sn Ni Sn Sn Ni Ni Sn Sn Ni Sn Sn Ni Ni Sn Sn Ni", "substrate_atoms": 196, "positions_from_the_learned_potential_A": [[-10.76, 8.59, 6.72], [-10.76, 7.11, 6.5], [-9.41, 10.93, 7.14], [-9.41, 9.27, 7.2], [-12.1, 8.72, 8.82], [-9.41, 11.45, 8.79], [-8.07, 10.93, 9.55], [-8.07, 9.27, 9.55], [-10.75, 8.73, 11.11], [-10.75, 7.08, 11.11], [-9.41, 10.92, 11.88], [-9.41, 9.27, 11.88], [-12.1, 8.73, 13.43], [-9.41, 11.45, 13.43], [-8.07, 10.92, 14.21], [-8.07, 9.27, 14.21], [-10.75, 8.73, 15.76], [-10.75, 7.08, 15.76], [-9.41, 10.92, 16.54], [-9.41, 9.27, 16.54], [-12.1, 8.74, 18.08], [-9.42, 11.45, 18.11], [-10.76, 10.89, 18.83], [-10.76, 9.27, 18.87], [-10.72, 8.74, 20.45], [-10.75, 7.1, 20.43], [-9.4, 10.82, 21.04], [-9.4, 9.3, 21.16], [-8.07, 8.59, 6.72], [-8.07, 7.11, 6.5], [-9.41, 6.56, 7.14], [-6.72, 9.27, 7.2], [-9.41, 8.72, 8.82], [-9.41, 7.09, 8.79], [-8.07, 6.56, 9.55], [-5.38, 9.27, 9.55], [-8.07, 8.73, 11.11], [-8.07, 7.08, 11.11], [-9.41, 6.55, 11.88], [-6.72, 9.27, 11.88], [-9.41, 8.73, 13.43], [-9.41, 7.08, 13.43], [-8.07, 6.55, 14.21], [-5.38, 9.27, 14.21], [-8.07, 8.73, 15.76], [-8.07, 7.08, 15.76], [-9.41, 6.55, 16.54], [-6.72, 9.27, 16.54], [-9.4, 8.74, 18.08], [-9.41, 7.1, 18.1], [-8.07, 10.9, 18.82], [-8.06, 9.28, 18.87], [-8.06, 8.78, 20.48], [-8.05, 7.13, 20.43], [-9.4, 6.53, 21.01], [-6.68, 9.35, 21.19], [-5.38, 4.23, 6.72], [-2.69, 7.11, 6.5], [-4.03, 6.56, 7.14], [-4.04, 4.9, 7.2], [-4.03, 8.72, 8.82], [-4.03, 7.09, 8.79], [-2.69, 6.56, 9.55], [-2.69, 4.9, 9.55], [-5.38, 4.37, 11.11], [-2.69, 7.08, 11.11], [-4.03, 6.55, 11.88], [-4.03, 4.9, 11.88], [-4.03, 8.73, 13.43], [-4.03, 7.08, 13.43], [-2.69, 6.55, 14.21], [-2.69, 4.9, 14.21], [-5.38, 4.37, 15.76], [-2.69, 7.08, 15.76], [-4.03, 6.55, 16.54], [-4.03, 4.9, 16.54], [-6.72, 4.38, 18.07], [-4.03, 7.09, 18.1], [-5.38, 6.54, 18.8], [-5.37, 4.91, 18.84], [-5.4, 4.37, 20.41], [-2.69, 7.1, 20.45], [-4.04, 6.48, 20.98], [-4.04, 4.94, 21.11], [-5.38, 8.59, 6.72], [-5.38, 7.11, 6.5], [-6.72, 6.56, 7.14], [-6.72, 4.9, 7.2], [-6.72, 8.72, 8.82], [-6.72, 7.09, 8.79], [-5.38, 6.56, 9.55], [-5.38, 4.9, 9.55], [-5.38, 8.73, 11.11], [-5.38, 7.08, 11.11], [-6.72, 6.55, 11.88], [-6.72, 4.9, 11.88], [-6.72, 8.73, 13.43], [-6.72, 7.08, 13.43], [-5.38, 6.55, 14.21], [-5.38, 4.9, 14.21], [-5.38, 8.73, 15.76], [-5.38, 7.08, 15.76], [-6.72, 6.55, 16.54], [-6.72, 4.9, 16.54], [-6.72, 8.75, 18.08], [-6.72, 7.09, 18.1], [-8.07, 6.55, 18.81], [-5.39, 9.28, 18.85], [-5.37, 8.76, 20.43], [-5.38, 7.11, 20.44], [-6.72, 6.44, 20.93], [-6.72, 4.93, 21.07], [-2.69, 4.23, 6.72], [-2.69, 2.74, 6.5], [-1.35, 6.56, 7.14], [-1.35, 4.9, 7.2], [-4.03, 4.35, 8.82], [-4.03, 2.72, 8.79], [-2.69, 2.19, 9.55], [-0.0, 4.9, 9.55], [-2.69, 4.37, 11.11], [-2.69, 2.72, 11.11], [-1.34, 6.55, 11.88], [-1.34, 4.9, 11.88], [-4.03, 4.37, 13.43], [-4.03, 2.72, 13.43], [-2.69, 2.18, 14.21], [-0.0, 4.9, 14.21], [-2.69, 4.37, 15.76], [-2.69, 2.72, 15.76], [-1.34, 6.55, 16.54], [-1.34, 4.9, 16.54], [-4.03, 4.37, 18.07], [-4.03, 2.72, 18.1], [-2.69, 6.53, 18.81], [-2.69, 4.91, 18.85], [-2.67, 4.38, 20.43], [-2.7, 2.73, 20.42], [-1.34, 6.42, 20.94], [-1.35, 4.93, 21.12], [-10.76, 12.96, 6.72], [-10.76, 11.48, 6.5], [1.34, 2.2, 7.14], [-12.1, 9.27, 7.2], [1.34, 4.35, 8.82], [1.34, 2.72, 8.79], [-10.76, 10.93, 9.55], [-10.75, 9.27, 9.55], [-10.75, 13.1, 11.11], [-10.75, 11.45, 11.11], [-12.1, 10.92, 11.88], [-12.1, 9.27, 11.88], [1.34, 4.37, 13.43], [1.34, 2.72, 13.43], [-10.75, 10.92, 14.21], [-10.75, 9.27, 14.21], [-10.75, 13.1, 15.76], [-10.75, 11.45, 15.76], [-12.1, 10.92, 16.54], [-12.1, 9.27, 16.54], [1.34, 4.37, 18.08], [1.34, 2.71, 18.11], [-0.0, 2.16, 18.83], [-0.0, 0.53, 18.89], [2.67, 4.35, 20.46], [-10.79, 11.44, 20.48], [-12.11, 10.77, 21.03], [-12.1, 9.22, 21.18], [-0.0, 4.23, 6.72], [-0.0, 2.74, 6.5], [-1.35, 2.2, 7.14], [1.34, 4.9, 7.2], [-1.34, 4.35, 8.82], [-1.35, 2.72, 8.79], [-0.0, 2.19, 9.55], [-0.0, 0.54, 9.55], [-0.0, 4.37, 11.11], [-0.0, 2.72, 11.11], [-1.34, 2.18, 11.88], [1.34, 4.9, 11.88], [-1.34, 4.37, 13.43], [-1.34, 2.72, 13.43], [-0.0, 2.18, 14.21], [-0.0, 0.53, 14.21], [-0.0, 4.37, 15.76], [-0.0, 2.72, 15.76], [-1.34, 2.18, 16.54], [1.34, 4.9, 16.54], [-1.34, 4.37, 18.08], [-1.34, 2.72, 18.11], [-2.69, 2.16, 18.81], [0.01, 4.9, 18.86], [-0.03, 4.37, 20.46], [0.01, 2.71, 20.46], [-1.36, 2.13, 21.01], [1.32, 4.95, 21.18], [-6.62, 5.04, 33.82], [-3.42, 6.45, 32.87], [-4.72, 4.3, 32.08], [-4.5, 8.49, 31.34], [-5.81, 6.33, 30.87], [-2.67, 7.63, 29.71], [-5.07, 7.58, 28.82], [-7.53, 7.51, 27.95], [-4.3, 8.81, 26.79], [-5.65, 6.64, 26.32], [-8.17, 6.46, 25.52], [-3.37, 6.53, 24.82], [-6.37, 5.73, 23.86], [-4.17, 5.04, 23.02], [-9.98, 7.22, 33.82], [-6.78, 8.63, 32.87], [-8.08, 6.48, 32.08], [-7.86, 10.67, 31.34], [-9.18, 8.51, 30.87], [-6.03, 9.81, 29.71], [-8.43, 9.76, 28.82], [-10.83, 9.68, 27.95], [-7.72, 11.04, 26.78], [-9.02, 8.86, 26.16], [-11.45, 8.77, 25.48], [-6.76, 8.62, 24.94], [-9.71, 7.75, 23.76], [-6.07, 9.94, 23.01], [0.11, 0.67, 33.82], [-10.14, 10.81, 32.87], [-11.44, 8.67, 32.08], [2.22, 4.13, 31.34], [0.91, 1.96, 30.87], [-9.39, 11.99, 29.71], [1.65, 3.21, 28.82], [-0.78, 3.14, 28.0], [2.47, 4.46, 26.8], [1.12, 2.34, 26.36], [-1.36, 2.11, 25.64], [-10.04, 10.94, 24.73], [0.58, 1.72, 23.91], [-12.05, 8.28, 22.98], [-3.26, 2.86, 33.82], [-0.05, 4.26, 32.87], [-1.36, 2.12, 32.08], [-1.14, 6.31, 31.34], [-2.45, 4.14, 30.87], [0.69, 5.44, 29.71], [-1.71, 5.4, 28.82], [-4.13, 5.32, 27.94], [-1.0, 6.68, 26.82], [-2.31, 4.46, 26.27], [-4.74, 4.28, 25.4], [-0.05, 4.38, 25.02], [-2.74, 3.23, 23.84], [1.03, 5.42, 23.07]], "relaxed_positions_A": [[-10.76, 8.59, 6.72], [-10.76, 7.11, 6.5], [-9.41, 10.93, 7.14], [-9.41, 9.27, 7.2], [-12.1, 8.72, 8.82], [-9.41, 11.45, 8.79], [-8.07, 10.93, 9.55], [-8.07, 9.27, 9.55], [-10.75, 8.73, 11.11], [-10.75, 7.08, 11.11], [-9.41, 10.92, 11.88], [-9.41, 9.27, 11.88], [-12.1, 8.73, 13.43], [-9.41, 11.45, 13.43], [-8.07, 10.92, 14.21], [-8.07, 9.27, 14.21], [-10.75, 8.73, 15.76], [-10.75, 7.08, 15.76], [-9.41, 10.92, 16.54], [-9.41, 9.27, 16.54], [-12.1, 8.73, 18.11], [-9.42, 11.45, 18.1], [-10.76, 10.9, 18.86], [-10.76, 9.27, 18.86], [-10.72, 8.74, 20.47], [-10.75, 7.09, 20.43], [-9.4, 10.83, 21.09], [-9.4, 9.31, 21.14], [-8.07, 8.59, 6.72], [-8.07, 7.11, 6.5], [-9.41, 6.56, 7.14], [-6.72, 9.27, 7.2], [-9.41, 8.72, 8.82], [-9.41, 7.09, 8.79], [-8.07, 6.56, 9.55], [-5.38, 9.27, 9.55], [-8.07, 8.73, 11.11], [-8.07, 7.08, 11.11], [-9.41, 6.55, 11.88], [-6.72, 9.27, 11.88], [-9.41, 8.73, 13.43], [-9.41, 7.08, 13.43], [-8.07, 6.55, 14.21], [-5.38, 9.27, 14.21], [-8.07, 8.73, 15.76], [-8.07, 7.08, 15.76], [-9.41, 6.55, 16.54], [-6.72, 9.27, 16.54], [-9.4, 8.74, 18.11], [-9.41, 7.09, 18.09], [-8.06, 10.91, 18.85], [-8.05, 9.28, 18.87], [-8.05, 8.78, 20.52], [-8.04, 7.13, 20.42], [-9.39, 6.54, 21.05], [-6.68, 9.35, 21.2], [-5.38, 4.23, 6.72], [-2.69, 7.11, 6.5], [-4.03, 6.56, 7.14], [-4.04, 4.9, 7.2], [-4.03, 8.72, 8.82], [-4.03, 7.09, 8.79], [-2.69, 6.56, 9.55], [-2.69, 4.9, 9.55], [-5.38, 4.37, 11.11], [-2.69, 7.08, 11.11], [-4.03, 6.55, 11.88], [-4.03, 4.9, 11.88], [-4.03, 8.73, 13.43], [-4.03, 7.08, 13.43], [-2.69, 6.55, 14.21], [-2.69, 4.9, 14.21], [-5.38, 4.37, 15.76], [-2.69, 7.08, 15.76], [-4.03, 6.55, 16.54], [-4.03, 4.9, 16.54], [-6.73, 4.38, 18.09], [-4.03, 7.09, 18.1], [-5.38, 6.54, 18.84], [-5.37, 4.9, 18.83], [-5.39, 4.37, 20.42], [-2.68, 7.09, 20.45], [-4.04, 6.49, 21.03], [-4.04, 4.95, 21.1], [-5.38, 8.59, 6.72], [-5.38, 7.11, 6.5], [-6.72, 6.56, 7.14], [-6.72, 4.9, 7.2], [-6.72, 8.72, 8.82], [-6.72, 7.09, 8.79], [-5.38, 6.56, 9.55], [-5.38, 4.9, 9.55], [-5.38, 8.73, 11.11], [-5.38, 7.08, 11.11], [-6.72, 6.55, 11.88], [-6.72, 4.9, 11.88], [-6.72, 8.73, 13.43], [-6.72, 7.08, 13.43], [-5.38, 6.55, 14.21], [-5.38, 4.9, 14.21], [-5.38, 8.73, 15.76], [-5.38, 7.08, 15.76], [-6.72, 6.55, 16.54], [-6.72, 4.9, 16.54], [-6.73, 8.74, 18.1], [-6.72, 7.09, 18.09], [-8.07, 6.55, 18.84], [-5.39, 9.28, 18.84], [-5.37, 8.75, 20.46], [-5.39, 7.1, 20.44], [-6.73, 6.44, 21.01], [-6.72, 4.91, 21.04], [-2.69, 4.23, 6.72], [-2.69, 2.74, 6.5], [-1.35, 6.56, 7.14], [-1.35, 4.9, 7.2], [-4.03, 4.35, 8.82], [-4.03, 2.72, 8.79], [-2.69, 2.19, 9.55], [0.0, 4.9, 9.55], [-2.69, 4.37, 11.11], [-2.69, 2.72, 11.11], [-1.34, 6.55, 11.88], [-1.34, 4.9, 11.88], [-4.03, 4.37, 13.43], [-4.03, 2.72, 13.43], [-2.69, 2.18, 14.21], [0.0, 4.9, 14.21], [-2.69, 4.37, 15.76], [-2.69, 2.72, 15.76], [-1.34, 6.55, 16.54], [-1.34, 4.9, 16.54], [-4.03, 4.37, 18.09], [-4.03, 2.71, 18.09], [-2.69, 6.54, 18.83], [-2.69, 4.9, 18.85], [-2.67, 4.38, 20.45], [-2.7, 2.73, 20.42], [-1.34, 6.43, 20.99], [-1.35, 4.93, 21.12], [-10.76, 12.96, 6.72], [-10.76, 11.48, 6.5], [1.34, 2.2, 7.14], [-12.1, 9.27, 7.2], [1.34, 4.35, 8.82], [1.34, 2.72, 8.79], [-10.76, 10.93, 9.55], [-10.75, 9.27, 9.55], [-10.75, 13.1, 11.11], [-10.75, 11.45, 11.11], [-12.1, 10.92, 11.88], [-12.1, 9.27, 11.88], [1.34, 4.37, 13.43], [1.34, 2.72, 13.43], [-10.75, 10.92, 14.21], [-10.75, 9.27, 14.21], [-10.75, 13.1, 15.76], [-10.75, 11.45, 15.76], [-12.1, 10.92, 16.54], [-12.1, 9.27, 16.54], [1.34, 4.37, 18.1], [1.34, 2.71, 18.1], [0.0, 2.17, 18.86], [-0.01, 0.53, 18.89], [2.67, 4.34, 20.5], [-10.79, 11.43, 20.48], [-12.11, 10.78, 21.09], [-12.1, 9.21, 21.18], [-0.0, 4.23, 6.72], [-0.0, 2.74, 6.5], [-1.35, 2.2, 7.14], [1.34, 4.9, 7.2], [-1.34, 4.35, 8.82], [-1.35, 2.72, 8.79], [-0.0, 2.19, 9.55], [0.0, 0.54, 9.55], [0.0, 4.37, 11.11], [0.0, 2.72, 11.11], [-1.34, 2.18, 11.88], [1.34, 4.9, 11.88], [-1.34, 4.37, 13.43], [-1.34, 2.72, 13.43], [0.0, 2.18, 14.21], [0.0, 0.53, 14.21], [0.0, 4.37, 15.76], [0.0, 2.72, 15.76], [-1.34, 2.18, 16.54], [1.34, 4.9, 16.54], [-1.34, 4.37, 18.1], [-1.34, 2.71, 18.1], [-2.68, 2.17, 18.84], [0.01, 4.89, 18.86], [-0.02, 4.37, 20.5], [0.01, 2.7, 20.46], [-1.36, 2.13, 21.07], [1.32, 4.94, 21.19], [-6.66, 4.99, 33.84], [-3.46, 6.4, 32.89], [-4.77, 4.25, 32.1], [-4.55, 8.44, 31.36], [-5.86, 6.28, 30.89], [-2.71, 7.58, 29.73], [-5.12, 7.53, 28.84], [-7.56, 7.47, 27.97], [-4.33, 8.78, 26.81], [-5.68, 6.62, 26.31], [-8.2, 6.44, 25.57], [-3.39, 6.54, 24.79], [-6.4, 5.77, 23.87], [-4.22, 5.0, 23.02], [-10.02, 7.18, 33.84], [-6.82, 8.58, 32.89], [-8.13, 6.44, 32.1], [-7.91, 10.63, 31.36], [-9.22, 8.46, 30.89], [-6.07, 9.76, 29.73], [-8.48, 9.72, 28.84], [-10.87, 9.65, 27.97], [-7.75, 11.02, 26.82], [-9.05, 8.86, 26.19], [-11.47, 8.75, 25.5], [-6.79, 8.6, 24.95], [-9.69, 7.81, 23.78], [-6.11, 9.98, 23.06], [0.06, 0.63, 33.84], [-10.18, 10.76, 32.89], [-11.49, 8.62, 32.1], [2.17, 4.08, 31.36], [0.86, 1.91, 30.89], [-9.43, 11.95, 29.73], [1.6, 3.17, 28.84], [-0.82, 3.1, 28.02], [2.43, 4.44, 26.82], [1.09, 2.33, 26.38], [-1.39, 2.09, 25.65], [-10.04, 10.94, 24.73], [0.62, 1.84, 23.91], [-12.06, 8.32, 23.03], [-3.3, 2.81, 33.84], [-0.1, 4.22, 32.89], [-1.41, 2.07, 32.1], [-1.19, 6.26, 31.36], [-2.5, 4.1, 30.89], [0.65, 5.4, 29.73], [-1.76, 5.35, 28.84], [-4.18, 5.29, 27.95], [-1.05, 6.68, 26.85], [-2.34, 4.47, 26.27], [-4.77, 4.28, 25.39], [-0.1, 4.39, 25.03], [-2.78, 3.21, 23.85], [1.1, 5.42, 23.12]], "largest_force_eV_per_A": 0.034}, "notes_on_the_results": {"warnings": ["The joined cell has rearranged, moving an atom of Ni in Ni₃Sn₄ by 1.9 Å, and another search could end elsewhere.", "Alone, the slab of Ni₃Sn₄ has rearranged, moving an atom of Ni by 3.1 Å. Its bare levels are that slab's, and the work is measured against it."]}, "run_times": ["structure search with the learned potential PET-MAD and D3 (252 atoms): 810 s on 16 vCPUs (AMD EPYC).", "r²SCAN+rVV10 potentials and edges of a bulk crystal in our DFT code (4 atoms): 3 s on 16 vCPUs (AMD EPYC).", "HSE06 band edges of a bulk crystal in our DFT code (4 atoms): 4 s on 16 vCPUs (AMD EPYC).", "r²SCAN+rVV10 relaxation of a slab in our DFT code, 7 runs (56 to 252 atoms): 120 to 1,590 s each on 16 vCPUs (AMD EPYC, Intel Xeon).", "r²SCAN+rVV10 single point of a slab in our DFT code, 7 runs (56 to 252 atoms): 46 to 462 s each on 16 vCPUs (AMD EPYC, Intel Xeon)."]}